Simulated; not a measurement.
{"formula": "RbLaSiSe4", "space_group": "P2_1", "property": "band gap", "method": {"name": "HSE06, without phonons or spin–orbit coupling, but for the values that name the coupling", "program": "dft", "known_error": "In our tests on 150 semiconductors to which it gave 1 to 4 eV, HSE06 missed the measured gap by 0.3 eV on average, and was up to about 1 eV too narrow in ionic ones."}, "notes": ["HSE06's band edges were sought on its k-mesh, at points where the ground state's bands lie at or near their edges, and where its own levels pointed to a narrower gap. So a place that symmetry doesn't fix is usually taken from those bands, and is only rough.", "In our tests on 16 gaps under 4 eV, HSE06 with the coupling was 0.2 eV narrower than measured on average, and it can be 1 eV narrower in an ionic crystal.", "Coordinates of k are in the reciprocal axes of the conventional cell."], "values": {"band_gap_eV": 3.05, "gap_type": "indirect", "valence_top_at": "Γ", "conduction_bottom_at": "near k = (0.42, 0, −0.2)", "least_direct_gap_eV": 3.17, "least_direct_gap_at": "zone-boundary point k = (0.5, 0, −0.5)", "band_gap_with_spin_orbit_eV": 2.99}, "structure": {"cell": {"a": 6.783, "b": 7.007, "c": 9.289, "beta": 108.8}, "sites": [["Rb", "2a", 0.2304, 0, 0.4334], ["La", "2a", 0.2683, 0.0149, 0.9493], ["Si", "2a", 0.2937, 0.4872, 0.1841], ["Se", "2a", 0.1005, 0.4889, 0.34], ["Se", "2a", 0.0989, 0.4524, 0.9349], ["Se", "2a", 0.4708, 0.745, 0.7694], ["Se", "2a", 0.4945, 0.7539, 0.2188]], "relaxed_in": "r²SCAN+rVV10", "starting_structure": "a guess, made by putting other elements into another crystal's structure, and relaxing or resizing it with learned potentials"}, "ground_state": {"method": "r²SCAN+rVV10", "program": "dft", "energy_above_hull_meV_per_atom": 0, "band_gap_eV": 2.6, "magnetic_order": "none"}, "notes_on_the_results": {"notes": ["The gap with spin–orbit coupling is HSE06's, less the 0.06 eV that the coupling takes from the gap in r²SCAN on this structure."]}, "run_times": {"this_property": ["HSE06 single point with band energies (14 atoms, 24 k-points, bands at 7 k-points): 51 s on 16 vCPUs (Intel Xeon).", "r²SCAN single point (14 atoms, 24 k-points): 20 s on 4 vCPUs (Intel Xeon).", "r²SCAN single point (14 atoms, 96 k-points): 17 s on 16 vCPUs (Intel Xeon).", "r²SCAN single point with band energies (14 atoms, 24 k-points, bands at 85 k-points): 27 s on 16 vCPUs (Intel Xeon).", "r²SCAN single point with band energies, 2 runs (14 atoms, 24 k-points): 34 s (bands at 20 k-points) and 54 s (bands at 27 k-points) on 4 vCPUs (Intel Xeon).", "r²SCAN+SOC single point with band energies (14 atoms, 24 k-points, with a search for the band edges over many further k-points): 3.1 min on 16 vCPUs (Intel Xeon).", "Together these used 82 vCPU-minutes.", "Of these, the runs added for a study of the band edges with spin–orbit coupling (methods run: r²SCAN, r²SCAN+SOC) used 69 vCPU-minutes.", "A calculation may also rest on runs that weren't added for it."]}}